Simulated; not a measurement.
{"reaction": "Al(C2H5)3 + CF3 → Al(C2H4)(C2H5)2 + CHF3", "what": "Abstraction in the gas: CF3 takes H from C.", "about": "One reaction of two uncharged molecules in the gas. The first is a precursor for atomic layer or chemical vapour deposition, a fragment of one or the product of its earlier exchanges, and the other a co-reactant, etchant, by-product or radical that it may meet. Such reactions run where doses overlap, and are only analogues of those on a surface. The reaction was listed by rule, so the same pair may react faster in another way, and its molecules may never have been made. Each is taken as a monomer, though some, such as BH3 and many of Al's, dimerise. Formulas show which atoms are joined, and no multiple bonds.", "method": {"program": "PySCF 2.15.1, in Gaussian basis sets with density fitting. Elements beyond Kr have scalar-relativistic core potentials, and lighter ones no relativity.", "search": "The learned potential OrbMol-v2 searched each molecule's shapes, conformers and spins. It sought the path from random guesses with the bonds half made, and by drawing the free molecules together, and followed each saddle down on both sides. Isomers of one complex are taken to interconvert freely.", "structures": "The lowest few forms of each molecule and the lowest path's saddles were relaxed in ωB97X-D3(BJ), in def2-TZVP with def2-SVP on C and H. So were that path's intermediates, and the reactants' complex and the deepest one where the potential binds them by over 34 kJ/mol, in one whole spin. That functional also gave the harmonic vibrations (by finite differences), the dipoles, the Mayer bond orders and the Hirshfeld charges, whose free atoms are spherical, spin-restricted Hartree–Fock ones.", "energies": "Single points on those structures in def2-TZVPD, with no counterpoise correction. ωB97M-V is the main method, and each molecule has the spin that is lowest in it. Open shells are unrestricted, and so is a singlet saddle, pair's complex or molecule with a partly filled d shell, where ωB97X-D3(BJ) finds that lower. Those states were tested for stability only in that functional, from which the others start. The d⁰ molecules of Cr, Ru and Os were tested too, unless a doubt says otherwise, but are taken as open shells only where all four functionals prefer that by 8 kJ/mol or more, since exact exchange favours it. Other singlet molecules are restricted and untested. r²SCAN has no exact exchange, and usually puts barriers too low. Spin–orbit coupling is left out, but for the levels of free O, OH and halogen atoms, which are from separate first-order PBE0 runs in our DFT code.", "CCSD(T)": "On restricted Hartree–Fock orbitals with a frozen core, in def2-TZVPP, plus MP2's change on going to def2-QZVPP. It isn't extrapolated to a complete basis. Transition metals' outer s and p shells, and the d shells of Ga to Br and In to I, are correlated in these valence bases with no counterpoise correction, which overbinds their saddles and complexes (by up to 26 kJ/mol, or 39%, in a few tests in MP2).", "thermal_terms": "Ideal gases at 1 bar, of rigid rotors with unscaled harmonic vibrations, each in one conformer. The entropy of modes under about 100 cm⁻¹ is damped by Grimme's formula. All the methods share these terms.", "rates": "Transition-state theory from the free reactants over each saddle, with Eckart's tunnelling. That is in series with their meeting, as hard spheres 5 Å across, and with the products' parting, by detailed balance with such a meeting (or for a single product, with its falling apart at kT/h). They're forward rates, in the limit of high pressure, with any complex in a steady state. An error of 10 kJ/mol changes one eightfold at 300 °C. The shared entropies' error can be tenfold too, and isn't in the spread."}, "known_errors": ["Against measurements on small molecules, ωB97M-V missed three of our five marks. Its reaction enthalpies are off by 7 kJ/mol on average (8%) in 27 cases with no transition metal, which passed, and by 20 (24%) in 14 with one, which missed. Its 16 rates of abstraction are off threefold on average, which passed. Its 12 other rates are off twentyfold, and their changes between like cases by 106%, which missed. The worst are its only two of transition metals: Ti(NMe2)4 with NH3 is ten million times too slow, for no known reason, and Fe(CO)4 with H2, which changes spin, 20,000 times too fast. Its 20 activation energies are off by 7 kJ/mol (42%), which missed. In that order CCSD(T), which lacks that Ti case, is off by 6%, 16%, elevenfold, eightfold and 21%. Four more cases have no calculated rate. Nearly all the rates are of silanes and germanes, and none is of Mo, W, Ru, Rh or Ir, nor of an exchange between centres, a silylation, an addition to an oxo or a transfer of O.", "In 47 random cases with a rate, most of them small, a separate search from other random starts gave one over ten times higher in 1 (2%), by 300,000 times, and over ten times lower in 2.", "DFT refines only the potential's lowest saddle for a stage, unless that fails. "], "molecules": {"Al(C2H5)3": {"spin": "singlet", "reacting_bonds": ["C–H 1.10 Å, order 0.96"], "charges_e": ["Al +0.57", "C -0.12"], "dipole_D": 0.0, "symmetry_number": 3}, "CF3": {"spin": "doublet", "dipole_D": 0.29, "symmetry_number": 3}, "Al(C2H4)(C2H5)2": {"spin": "doublet", "charges_e": ["Al +0.48"], "dipole_D": 0.46, "symmetry_number": 2}, "CHF3": {"spin": "singlet", "reacting_bonds": ["C–H 1.10 Å, order 0.99"], "charges_e": ["C +0.21"], "dipole_D": 1.66, "symmetry_number": 3}}, "reaction_enthalpy_at_298_K_kJ_mol": {"ωB97M-V": -85.4, "PW6B95-D3(BJ)": -87.5, "PBE0-D3(BJ)": -81.1, "r²SCAN-D4": -80.6, "CCSD(T)": -84.6, "range": "6.9 kJ/mol, 8% of their mean size", "signs": "agree"}, "of_which_zero_point_kJ_mol": 2.7, "reaction_entropy_at_298_K_J_mol_K": -10.0, "ωB97M-V_reaction_free_energy_at_1_bar_kJ_mol": {"100 °C": -82.3, "200 °C": -82.1, "300 °C": -82.2, "400 °C": -82.4}, "paths": [{"whole_spin": "doublet", "tries": 224, "path": "The lowest found. A lower one may exist.", "stages": [{"saddle_between": "the reactants' complex and the products' complex, by descents on the potential, whose saddle is like this one", "imaginary_mode_cm-1": "1167i", "enthalpy_over_the_free_reactants_at_298_K_kJ_mol": {"ωB97M-V": 7.2, "PW6B95-D3(BJ)": 5.7, "PBE0-D3(BJ)": 4.5, "r²SCAN-D4": -6.6, "range": "13.8 kJ/mol, of values near zero", "signs": "differ"}, "of_which_zero_point_kJ_mol": -9.5, "entropy_at_298_K_J_mol_K": -170.7, "parting": ["C–H 1.25 Å, order 0.67"], "forming": ["C–H 1.49 Å, order 0.37"], "other_bonds_between_the_two": ["Al–F 2.26 Å, order 0.17"], "charge_on_the_first_reactants_atoms_e": -0.06, "spin_on_them": 0.47, "structure_Å": "Al 0.00 0.00 0.00; C 1.64 0.08 1.07; H 1.39 0.51 2.06; H 1.97 -0.95 1.29; C 2.78 0.89 0.43; H 3.70 0.90 1.05; H 2.49 1.94 0.26; H 3.06 0.47 -0.55; C -0.38 1.41 -1.34; H 0.55 1.91 -1.66; H -0.99 2.19 -0.82; C -1.15 0.88 -2.53; H -2.20 0.65 -2.33; H -1.03 1.42 -3.48; H -0.67 -0.24 -2.82; C -1.49 -1.19 0.48; H -2.17 -0.63 1.16; H -2.10 -1.41 -0.41; C -1.04 -2.50 1.15; H -1.89 -3.14 1.44; H -0.40 -3.09 0.49; H -0.46 -2.31 2.07; F 1.03 -1.58 -3.75; C 0.13 -1.49 -2.78; F 0.84 -1.38 -1.59; F -0.58 -2.61 -2.71"}], "lowest_complexes_found": [{"what": "the reactants' complex", "enthalpy_over_the_free_reactants_at_298_K_kJ_mol": {"ωB97M-V": -11.5, "PW6B95-D3(BJ)": -9.4, "PBE0-D3(BJ)": -7.2, "r²SCAN-D4": -11.5, "range": "4.3 kJ/mol, 43% of their mean size", "signs": "agree"}, "entropy_at_298_K_J_mol_K": -139.3, "parting": ["C–H 1.10 Å, order 0.97"], "forming": ["C–H 2.89 Å, order 0.00"], "charge_on_the_first_reactants_atoms_e": -0.14, "spin_on_them": 0.03}]}], "rates": {"°C": [100, 200, 300, 400], "log10_rate_constant_cm3_per_molecule_and_s": {"ωB97M-V": [-16.1, -15.8, -15.6, -15.4], "PW6B95-D3(BJ)": [-15.9, -15.7, -15.5, -15.3], "PBE0-D3(BJ)": [-15.8, -15.6, -15.4, -15.2], "r²SCAN-D4": [-14.5, -14.5, -14.5, -14.4], "range": [1.6, 1.3, 1.1, 1.0]}, "ωB97M-V_log10_chance_per_collision": [-6.6, -6.4, -6.2, -6.0], "ωB97M-V_limited_at_300_°C_by": "a saddle", "ωB97M-V_tunnelling_factor_at_the_highest_saddle": [1.9, 1.5, 1.3, 1.2]}, "run_times": ["search over shapes, conformers and spins, with the learned potential OrbMol-v2, 4 runs (4 to 22 atoms): 11 to 98 s each on 4 vCPUs (AMD EPYC, Intel Xeon).", "ωB97X-D3(BJ) relaxations and vibrations, and single points in four functionals, in PySCF, 2 runs (21 to 22 atoms): 856 to 1,233 s each on 8 vCPUs (AMD EPYC, Intel Xeon).", "ωB97X-D3(BJ) relaxations and vibrations, and single points in four functionals, in PySCF, 2 runs (4 to 5 atoms): 54 to 77 s each on 4 vCPUs (AMD EPYC).", "search for a reaction's path, with the learned potential OrbMol-v2, 2 runs (26 atoms): 868 to 1,017 s each on 16 vCPUs (AMD EPYC).", "ωB97X-D3(BJ) saddle search and vibrations, and single points in four functionals, in PySCF (26 atoms): 2,804 s on 16 vCPUs (AMD EPYC).", "ωB97X-D3(BJ) relaxation of a complex, its vibrations, and single points in four functionals, in PySCF (26 atoms): 3,212 s on 16 vCPUs (AMD EPYC).", "CCSD(T) in a triple-zeta basis, and MP2 in that and a quadruple-zeta one, in PySCF, 2 runs (21 to 22 atoms): 1,993 to 12,294 s each on 32 vCPUs (AMD EPYC).", "CCSD(T) in a triple-zeta basis, and MP2 in that and a quadruple-zeta one, in PySCF, 2 runs (4 to 5 atoms): 69 to 154 s each on 4 vCPUs (AMD EPYC)."]}